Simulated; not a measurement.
{"material": "R-3m B(11-20) on I4/mmm Ca₄P₂O(101)", "family": "junctions of semiconductors and insulators", "design": {"substrate": "Ca4P2O", "film": "B", "fit": 1}, "method": "One abrupt interface between two stoichiometric slabs in vacuum, at 0 K, with the film strained to the substrate. Indices are on the axes of each space group's standard setting. Each crystal was relaxed beforehand in r²SCAN+rVV10 in VASP. The learned potential PET-MAD ranked its faces and endings, and with D3 chose the arrangement, and but for magnetic metals and some other magnets set the film's thinning and inner displacements and each slab's far face, which DFT holds as they are. r²SCAN+rVV10 in our DFT code (PAW, 480 eV, dipole correction) relaxed up to 6 Å on each side of the interface, and the same atoms of each slab alone, for up to three pairs of endings. The values are those of the pair with the highest work of separation less the cost of its two cuts, which is the potential's less what the bare slabs gain in DFT. Band edges are those of the unstrained bulk crystals in HSE06, plus any spin–orbit shift from r²SCAN in VASP, lined up by the atoms' potentials in each slab's middle, and followed to the interface along any field there.", "check_against_measurements": {"summary": "The valence offsets were compared with published measurements on 103 pairs, whatever face was measured, and the conduction offsets on 40, many of them derived from measured gaps. They were 0.91 and 0.93 eV off (root mean square). Half of the valence offsets were within 0.38 eV, but 19 missed by over 1 eV, and the worst by 3.9 eV. Sorted afterwards, those with a face that is said to be made neutral by a partly filled plane, or with a warning of a field, did no better than predicting no change, and those with a gap of over 6 eV were about 1.2 eV off. The work and the dipole are unchecked. About a fifth of the library was added after this comparison: most of its magnets, ordered alloys and semimetals, every crystal of over 24 atoms, and those with Pr, Nd or a noble gas.", "properties": {"valence offset": {"bar": "missed, with a mean error in a change of 0.92 eV, against a bar of 0.35 and 1.76 for predicting no change", "least_change_taken_as_resolved": "0.95 eV"}, "conduction offset": {"bar": "missed, with a mean error in a change of 0.70 eV, against a bar of 0.35 and 1.42 for predicting no change", "least_change_taken_as_resolved": "0.95 eV"}}}, "known_limit": "Our DFT code often warns that a k-mesh, which is shifted off Γ, lacks the crystal's symmetry. For 107 bulk crystals with that warning, the HSE06 gaps were within 0.1 eV of VASP's. Its effect on the slabs is untested.", "warnings": ["Nothing tests how far the two crystals would react in time, or whether this interface could be grown. Other faces, endings or oxygen contents can give very different values."], "caution": "Some of these results are doubtful; see the notes after them.", "substrate": {"formula": "Ca4P2O", "space_group": "I4/mmm", "lattice_lengths_A": [4.483, 4.483, 15.008], "face": "(101)", "cells_in_the_ending": 1, "outer_planes_before_relaxing": "Ca, P at 0.8 Å, Ca at 1.4 Å, P at 2.0 Å", "on_the_relaxed_bare_face": "each element's outermost atom lies at a depth of 0.0 Å for Ca, 0.5 Å for P and 2.9 Å for O", "hse06_gap_eV": 2.04, "r2scan_rvv10_gap_without_spin_orbit_coupling_eV": 1.58, "spin_orbit_coupling_included": false, "bare_ionisation_energy_eV": 3.34, "bare_electron_affinity_eV": 1.3}, "film": {"formula": "B", "space_group": "R-3m", "lattice_lengths_A": [4.896, 4.896, 12.508], "face": "(11-20)", "cells_in_the_ending": 1, "outer_planes_before_relaxing": "B₂, B₂ at 0.6 Å, B₄ at 1.4 Å, B₄ at 2.4 Å (the cut goes through a plane of B₄, and leaves it partly filled, with B₂)", "note": "The lattice lengths are the unstrained crystal's, and the bare levels the strained film's.", "hse06_gap_eV": 2.05, "r2scan_rvv10_gap_without_spin_orbit_coupling_eV": 1.59, "spin_orbit_coupling_included": false, "bare_ionisation_energy_eV": 4.25, "bare_electron_affinity_eV": 2.2}, "fit": "2 cells of B(11-20) on 2 of Ca₄P₂O(101), with [1-100] along [1-1-1], in 70.2 Å² and 238 atoms; the film is strained by +3.7% and −4.2% in the plane and +1.0% along its normal", "values": {"valence_offset_eV": 1.23, "conduction_offset_eV": 1.25, "work_of_separation_J_per_m2": 2.08, "shortest_distance_across_A": 1.99, "interface_dipole_eV": 2.15, "alignment": "staggered (type II), with the lower conduction edge in Ca₄P₂O and the higher valence edge in B"}, "standard_errors": {}, "definitions": {"valence_offset_eV": "The film's valence edge less the substrate's.", "conduction_offset_eV": "The film's conduction edge less the substrate's.", "work_of_separation_J_per_m2": "The energy to part the interface into two relaxed slabs, with the film still strained.", "shortest_distance_across_A": "The shortest distance between an atom of the substrate and one of the film.", "interface_dipole_eV": "How far joining raises the film's levels against the substrate's, from where a common vacuum level puts them."}, "search": ["the learned potential PET-MAD, with D3's dispersion, relaxed 32 placings of 2 pairs of endings, and has a work of separation of 2.39 J/m² for this one", "Ca₄P₂O ends, before relaxing and in one cell of its face, in Ca, P at 0.8 Å, Ca at 1.4 Å, P at 2.0 Å", "B ends, before relaxing and in one cell of its face, in B₂, B₂ at 0.6 Å, B₄ at 1.4 Å, B₄ at 2.4 Å (the cut goes through a plane of B₄, and leaves it partly filled, with B₂)"], "other_endings": ["in the same DFT with Ca₄P₂O ending in CaO, Ca at 0.7 Å, P at 1.6 Å, Ca at 2.1 Å, which ranks 0.67 J/m² behind: valence offset +0.53 eV, conduction offset +0.54 eV, dipole +1.88 eV and work of separation 1.42 J/m², with a bare ionisation energy of 2.90 eV for Ca₄P₂O and B–O nearest across (its joined cell's furthest atom, of Ca, moved 0.64 Å; less sure, for states deep in a bare slab's gap)"], "bonding": "shortest distance across 1.99 Å (B–P, the film's atom first); contacts within 1.17 times their covalent radii and 0.7 Å of both atoms' shortest: B–P 8.5 per nm² at 1.99–2.14 Å, B–Ca 25.6 per nm² at 2.43–3.03 Å", "structure": {"cell_A": [[2.241, 7.832, 0.0], [-8.966, 0.0, 0.0], [0.0, 0.0, 51.84]], "symbols": "Ca O Ca P Ca P Ca Ca O Ca P Ca P Ca Ca O Ca P Ca P Ca Ca O Ca P Ca P Ca Ca O Ca P Ca P Ca Ca O Ca P Ca P Ca Ca O Ca P Ca P Ca Ca O Ca P Ca P Ca Ca O Ca P Ca P Ca Ca O Ca P Ca P Ca B B B B B B B B B B B B B B B B B B B B B B B B B B B B B B B B B B B B B B B B B B B B B B B B B B B B B B B B B B B B B B B B B B B B B B B B B B B B B B B B B B B B B B B B B B B B B B B B B B B B B B B B B B B B B B B B B B B B B B B B B B B B B B B B B B B B B B B B B B B B B B B B B B B B B B B B B B B B B B B B B B B B B B B B", "substrate_atoms": 70, "positions_from_the_learned_potential_A": [[-2.25, 6.27, 6.72], [-4.49, 6.83, 6.82], [-2.25, 0.97, 7.94], [-2.24, 3.79, 8.43], [-4.48, 5.58, 8.78], [-2.25, 7.74, 9.49], [-4.48, 2.68, 10.35], [-2.24, 5.18, 11.03], [-4.48, 5.19, 11.03], [-4.48, 7.62, 11.76], [-2.24, 2.54, 12.58], [-4.48, 4.49, 13.16], [-2.24, 6.45, 13.75], [-4.48, 1.36, 14.57], [-2.24, 3.85, 15.31], [-4.48, 3.85, 15.31], [-4.48, 6.34, 16.06], [-2.24, 1.25, 16.88], [-4.48, 3.21, 17.46], [-2.24, 5.16, 18.04], [-4.48, 0.07, 18.86], [-2.24, 2.57, 19.61], [-4.48, 2.57, 19.61], [-4.48, 5.06, 20.35], [-4.48, 7.8, 21.17], [-4.48, 1.92, 21.76], [-2.24, 3.93, 22.29], [-2.15, 6.69, 23.04], [-2.3, 1.3, 23.91], [-4.5, 1.5, 23.93], [-4.51, 3.85, 24.31], [-4.59, 6.42, 25.52], [-4.54, 2.39, 27.82], [-2.21, 3.31, 26.28], [-1.91, 6.5, 26.63], [-6.73, 6.27, 6.72], [-0.01, 6.83, 6.82], [-6.73, 0.97, 7.94], [-6.73, 3.79, 8.43], [-0.0, 5.58, 8.78], [-6.73, 7.74, 9.49], [0.0, 2.68, 10.35], [-6.72, 5.18, 11.03], [0.0, 5.19, 11.03], [-0.0, 7.62, 11.76], [-6.72, 2.54, 12.58], [0.0, 4.49, 13.16], [-6.72, 6.45, 13.75], [0.0, 1.36, 14.57], [-6.72, 3.85, 15.31], [-0.0, 3.85, 15.31], [-0.0, 6.34, 16.06], [-6.72, 1.25, 16.88], [0.0, 3.21, 17.46], [-6.72, 5.16, 18.04], [0.0, 0.07, 18.86], [-6.72, 2.57, 19.61], [-0.0, 2.57, 19.61], [-0.0, 5.06, 20.35], [-0.0, 7.8, 21.17], [-0.0, 1.92, 21.76], [-6.71, 3.91, 22.32], [-6.69, 6.71, 23.09], [-6.68, 1.22, 24.16], [-0.0, 1.39, 23.95], [0.07, 3.82, 24.38], [0.23, 6.54, 25.0], [-0.24, 0.67, 26.18], [-7.2, 2.63, 26.79], [-7.11, 5.42, 27.25], [-1.08, 2.76, 45.11], [-6.86, 0.5, 45.12], [-5.83, 7.35, 44.6], [0.13, 3.75, 44.6], [-0.08, 2.21, 43.83], [-7.86, 1.06, 43.83], [-5.99, 1.3, 43.78], [-1.95, 1.97, 43.78], [0.31, 3.68, 42.92], [-6.01, 7.42, 42.92], [-5.6, 2.69, 42.87], [-2.35, 0.57, 42.87], [-6.85, 0.55, 42.39], [-1.09, 2.71, 42.39], [-7.1, 3.55, 42.27], [1.4, 7.55, 42.28], [-4.6, 2.23, 41.38], [-3.34, 1.04, 41.38], [-1.51, 1.14, 41.39], [-6.43, 2.13, 41.39], [1.43, 7.56, 40.51], [-7.13, 3.53, 40.51], [-1.1, 2.72, 40.37], [-6.84, 0.55, 40.37], [-2.36, 0.55, 39.96], [-5.58, 2.72, 39.97], [-6.01, 7.44, 39.81], [0.31, 3.66, 39.81], [-0.1, 2.24, 38.93], [-7.84, 1.04, 38.93], [-6.0, 1.15, 38.93], [-1.94, 2.13, 38.93], [0.31, 3.66, 38.05], [-6.01, 7.44, 38.05], [-5.58, 2.72, 37.9], [-2.36, 0.55, 37.9], [-6.84, 0.55, 37.49], [-1.1, 2.72, 37.49], [-7.13, 3.53, 37.34], [1.43, 7.57, 37.34], [-4.58, 2.24, 36.46], [-3.36, 1.04, 36.46], [-1.51, 1.15, 36.46], [-6.43, 2.13, 36.46], [1.43, 7.57, 35.58], [-7.13, 3.53, 35.58], [-1.1, 2.72, 35.43], [-6.84, 0.55, 35.43], [-2.36, 0.55, 35.02], [-5.58, 2.72, 35.02], [-6.01, 7.44, 34.87], [0.31, 3.66, 34.87], [-0.1, 2.24, 33.99], [-7.84, 1.04, 33.99], [-6.0, 1.15, 33.99], [-1.94, 2.13, 33.99], [0.31, 3.66, 33.11], [-6.01, 7.44, 33.11], [-5.58, 2.72, 32.95], [-2.36, 0.55, 32.95], [-6.86, 0.54, 32.56], [-1.09, 2.73, 32.55], [-7.13, 3.55, 32.41], [1.42, 7.56, 32.41], [-4.59, 2.24, 31.55], [-3.35, 1.03, 31.54], [-1.51, 1.13, 31.53], [-6.44, 2.15, 31.55], [1.42, 7.53, 30.65], [-7.13, 3.57, 30.66], [-1.11, 2.76, 30.53], [-6.88, 0.49, 30.65], [-2.36, 0.57, 30.06], [-5.63, 2.7, 30.12], [-5.99, 7.36, 30.0], [0.33, 3.67, 29.91], [-0.12, 2.16, 29.19], [-7.92, 1.0, 29.27], [-6.09, 1.25, 29.33], [-1.96, 2.01, 29.19], [0.36, 3.44, 28.11], [-5.94, 7.44, 28.28], [-6.94, 0.84, 27.85], [-1.08, 2.58, 27.79], [-4.44, 6.68, 45.11], [-1.26, 4.42, 45.12], [-2.47, 3.43, 44.6], [-3.24, 7.67, 44.6], [-3.44, 6.13, 43.83], [-2.26, 4.97, 43.83], [-0.38, 5.21, 43.78], [-5.32, 5.89, 43.78], [-3.05, 7.6, 42.92], [-2.64, 3.5, 42.92], [0.0, 6.61, 42.87], [-5.71, 4.49, 42.87], [-1.25, 4.47, 42.39], [-4.45, 6.63, 42.39], [-1.5, 7.46, 42.27], [-4.2, 3.63, 42.28], [1.0, 6.15, 41.38], [-6.7, 4.95, 41.38], [-4.87, 5.05, 41.39], [-0.83, 6.05, 41.39], [-4.18, 3.65, 40.51], [-1.52, 7.45, 40.51], [-4.46, 6.63, 40.37], [-1.24, 4.47, 40.37], [-5.72, 4.47, 39.96], [0.02, 6.63, 39.97], [-2.65, 3.53, 39.81], [-3.05, 7.57, 39.81], [-3.46, 6.15, 38.93], [-2.24, 4.95, 38.93], [-0.39, 5.06, 38.93], [-5.31, 6.05, 38.93], [-3.05, 7.57, 38.05], [-2.64, 3.53, 38.05], [0.02, 6.63, 37.9], [-5.72, 4.47, 37.9], [-1.24, 4.47, 37.49], [-4.46, 6.63, 37.49], [-1.52, 7.44, 37.34], [-4.18, 3.66, 37.34], [1.02, 6.15, 36.46], [-6.72, 4.95, 36.46], [-4.87, 5.06, 36.46], [-0.82, 6.05, 36.46], [-4.18, 3.66, 35.58], [-1.52, 7.44, 35.58], [-4.46, 6.63, 35.43], [-1.24, 4.47, 35.43], [-5.72, 4.47, 35.02], [0.02, 6.63, 35.02], [-2.65, 3.53, 34.87], [-3.05, 7.57, 34.87], [-3.46, 6.15, 33.99], [-2.24, 4.95, 33.99], [-0.39, 5.06, 33.99], [-5.31, 6.05, 33.99], [-3.05, 7.57, 33.11], [-2.64, 3.53, 33.11], [0.02, 6.63, 32.95], [-5.72, 4.47, 32.95], [-1.25, 4.48, 32.57], [-4.44, 6.62, 32.57], [-1.53, 7.44, 32.4], [-4.17, 3.66, 32.4], [1.0, 6.14, 31.54], [-6.71, 4.96, 31.54], [-4.86, 5.06, 31.51], [-0.83, 6.03, 31.51], [-4.2, 3.64, 30.63], [-1.52, 7.46, 30.65], [-4.42, 6.59, 30.5], [-1.22, 4.5, 30.44], [-5.71, 4.5, 30.02], [0.03, 6.62, 30.03], [-2.67, 3.57, 29.94], [-3.07, 7.6, 29.97], [-3.4, 6.25, 28.93], [-2.16, 4.99, 28.97], [-0.32, 5.19, 29.09], [-5.26, 5.98, 29.07], [-5.43, 0.04, 28.26], [-2.39, 3.45, 28.25], [-1.07, 4.3, 27.67], [-4.47, 6.85, 27.54]], "relaxed_positions_A": [[-2.25, 6.27, 6.72], [-4.49, 6.83, 6.82], [-2.25, 0.97, 7.94], [-2.24, 3.79, 8.43], [-4.48, 5.58, 8.78], [-2.25, 7.74, 9.49], [-4.48, 2.68, 10.35], [-2.24, 5.18, 11.03], [-4.48, 5.19, 11.03], [-4.48, 7.62, 11.76], [-2.24, 2.54, 12.58], [-4.48, 4.49, 13.16], [-2.24, 6.45, 13.75], [-4.48, 1.36, 14.57], [-2.24, 3.85, 15.31], [-4.48, 3.85, 15.31], [-4.48, 6.34, 16.06], [-2.24, 1.25, 16.88], [-4.48, 3.21, 17.46], [-2.24, 5.16, 18.04], [-4.48, 0.07, 18.86], [-2.24, 2.57, 19.61], [-4.48, 2.57, 19.61], [-4.48, 5.06, 20.35], [-4.48, 7.8, 21.17], [-4.48, 1.92, 21.76], [-2.24, 3.93, 22.28], [-2.14, 6.69, 23.07], [-2.3, 1.3, 23.93], [-4.5, 1.52, 23.92], [-4.49, 3.84, 24.3], [-4.58, 6.38, 25.54], [-4.62, 2.45, 27.87], [-2.19, 3.27, 26.32], [-1.89, 6.54, 26.69], [-6.73, 6.27, 6.72], [-0.01, 6.83, 6.82], [-6.73, 0.97, 7.94], [-6.73, 3.79, 8.43], [-0.0, 5.58, 8.78], [-6.73, 7.74, 9.49], [0.0, 2.68, 10.35], [-6.72, 5.18, 11.03], [0.0, 5.19, 11.03], [0.0, 7.62, 11.76], [-6.72, 2.54, 12.58], [0.0, 4.49, 13.16], [-6.72, 6.45, 13.75], [0.0, 1.36, 14.57], [-6.72, 3.85, 15.31], [0.0, 3.85, 15.31], [0.0, 6.34, 16.06], [-6.72, 1.25, 16.88], [0.0, 3.21, 17.46], [-6.72, 5.16, 18.04], [0.0, 0.07, 18.86], [-6.72, 2.57, 19.61], [0.0, 2.57, 19.61], [0.0, 5.06, 20.35], [0.0, 7.8, 21.17], [0.0, 1.92, 21.76], [-6.7, 3.91, 22.29], [-6.69, 6.71, 23.08], [-6.66, 1.22, 24.23], [0.01, 1.41, 23.95], [0.08, 3.82, 24.37], [0.22, 6.54, 24.99], [-0.23, 0.65, 26.18], [-7.21, 2.67, 26.82], [-7.08, 5.47, 27.23], [-1.09, 2.76, 45.19], [-6.87, 0.5, 45.19], [-5.84, 7.34, 44.68], [0.11, 3.75, 44.68], [-0.09, 2.21, 43.91], [-7.87, 1.05, 43.9], [-6.0, 1.29, 43.86], [-1.97, 1.97, 43.86], [0.29, 3.68, 43.0], [-6.02, 7.41, 42.99], [-5.61, 2.69, 42.95], [-2.36, 0.57, 42.95], [-6.86, 0.55, 42.47], [-1.1, 2.71, 42.47], [-7.12, 3.54, 42.35], [1.39, 7.54, 42.35], [-4.61, 2.22, 41.46], [-3.35, 1.03, 41.46], [-1.52, 1.13, 41.47], [-6.44, 2.13, 41.47], [1.42, 7.56, 40.59], [-7.14, 3.53, 40.59], [-1.11, 2.71, 40.45], [-6.85, 0.55, 40.45], [-2.37, 0.55, 40.04], [-5.6, 2.71, 40.04], [-6.02, 7.44, 39.89], [0.3, 3.65, 39.89], [-0.11, 2.23, 39.01], [-7.85, 1.03, 39.01], [-6.01, 1.14, 39.01], [-1.96, 2.12, 39.01], [0.3, 3.65, 38.13], [-6.02, 7.44, 38.13], [-5.6, 2.71, 37.97], [-2.37, 0.55, 37.97], [-6.85, 0.55, 37.57], [-1.11, 2.71, 37.57], [-7.14, 3.52, 37.42], [1.42, 7.57, 37.42], [-4.6, 2.23, 36.54], [-3.37, 1.03, 36.54], [-1.52, 1.14, 36.54], [-6.44, 2.12, 36.54], [1.42, 7.57, 35.66], [-7.14, 3.52, 35.65], [-1.11, 2.71, 35.5], [-6.85, 0.55, 35.5], [-2.37, 0.55, 35.1], [-5.6, 2.71, 35.1], [-6.02, 7.44, 34.94], [0.3, 3.65, 34.95], [-0.11, 2.23, 34.06], [-7.85, 1.03, 34.06], [-6.01, 1.14, 34.06], [-1.96, 2.12, 34.06], [0.3, 3.65, 33.19], [-6.02, 7.44, 33.18], [-5.6, 2.71, 33.03], [-2.37, 0.55, 33.03], [-6.85, 0.53, 32.62], [-1.12, 2.73, 32.61], [-7.14, 3.54, 32.47], [1.42, 7.56, 32.47], [-4.6, 2.23, 31.6], [-3.36, 1.03, 31.59], [-1.54, 1.12, 31.6], [-6.43, 2.13, 31.62], [1.4, 7.54, 30.71], [-7.12, 3.55, 30.71], [-1.14, 2.77, 30.59], [-6.87, 0.46, 30.67], [-2.36, 0.56, 30.12], [-5.65, 2.7, 30.18], [-6.02, 7.37, 30.01], [0.33, 3.66, 29.94], [-0.12, 2.15, 29.25], [-7.9, 1.01, 29.3], [-6.11, 1.25, 29.37], [-1.97, 2.0, 29.25], [0.35, 3.46, 28.16], [-5.99, 7.46, 28.26], [-6.94, 0.84, 27.88], [-1.09, 2.58, 27.84], [-4.46, 6.67, 45.19], [-1.27, 4.41, 45.19], [-2.48, 3.42, 44.68], [-3.25, 7.66, 44.68], [-3.45, 6.12, 43.91], [-2.27, 4.97, 43.9], [-0.4, 5.21, 43.86], [-5.33, 5.88, 43.86], [-3.07, 7.59, 43.0], [-2.66, 3.5, 42.99], [-0.01, 6.6, 42.95], [-5.72, 4.48, 42.95], [-1.26, 4.46, 42.47], [-4.46, 6.62, 42.47], [-1.51, 7.46, 42.35], [-4.22, 3.63, 42.35], [0.99, 6.14, 41.46], [-6.72, 4.95, 41.46], [-4.88, 5.05, 41.47], [-0.84, 6.05, 41.47], [-4.19, 3.64, 40.59], [-1.54, 7.44, 40.59], [-4.48, 6.63, 40.45], [-1.25, 4.46, 40.45], [-5.73, 4.46, 40.04], [0.01, 6.63, 40.04], [-2.66, 3.52, 39.89], [-3.07, 7.57, 39.89], [-3.47, 6.15, 39.01], [-2.25, 4.95, 39.01], [-0.4, 5.06, 39.01], [-5.32, 6.04, 39.01], [-3.07, 7.57, 38.13], [-2.66, 3.52, 38.13], [0.01, 6.63, 37.97], [-5.73, 4.46, 37.97], [-1.25, 4.46, 37.57], [-4.47, 6.63, 37.57], [-1.54, 7.44, 37.42], [-4.19, 3.65, 37.42], [1.01, 6.15, 36.54], [-6.73, 4.95, 36.54], [-4.89, 5.06, 36.54], [-0.84, 6.04, 36.54], [-4.19, 3.65, 35.66], [-1.54, 7.44, 35.65], [-4.48, 6.63, 35.5], [-1.25, 4.46, 35.5], [-5.73, 4.46, 35.1], [0.01, 6.63, 35.1], [-2.66, 3.52, 34.94], [-3.07, 7.57, 34.95], [-3.47, 6.15, 34.06], [-2.25, 4.95, 34.06], [-0.4, 5.06, 34.06], [-5.32, 6.04, 34.06], [-3.07, 7.57, 33.19], [-2.66, 3.52, 33.18], [0.01, 6.63, 33.03], [-5.73, 4.46, 33.03], [-1.23, 4.48, 32.64], [-4.48, 6.61, 32.64], [-1.54, 7.44, 32.45], [-4.19, 3.66, 32.46], [0.99, 6.13, 31.59], [-6.72, 4.96, 31.59], [-4.89, 5.08, 31.57], [-0.83, 6.02, 31.57], [-4.22, 3.66, 30.69], [-1.53, 7.45, 30.69], [-4.45, 6.58, 30.5], [-1.22, 4.52, 30.48], [-5.72, 4.5, 30.07], [0.01, 6.61, 30.08], [-2.69, 3.58, 29.97], [-3.06, 7.59, 29.98], [-3.44, 6.24, 28.93], [-2.17, 4.99, 28.99], [-0.31, 5.16, 29.1], [-5.26, 5.99, 29.08], [-5.41, 0.08, 28.23], [-2.4, 3.42, 28.29], [-1.1, 4.28, 27.69], [-4.49, 6.87, 27.56]], "largest_force_eV_per_A": 0.033}, "notes_on_the_results": {"warnings": ["Alone, the slab of B has states deep in its gap, as a face that isn't fully reconstructed does. Its bare levels, the dipole and the work may therefore be far from a real surface's, and so may the line-up where the crystals hardly bond.", "The joined cell has rearranged, moving an atom of Ca in Ca₄P₂O by 2.6 Å, and another search could end elsewhere.", "The crystals have begun to react or mix, and the values include that. These atoms have lost at least half of their shortest bonds to their own crystal, and are bonded to the other: 1 Ca of Ca₄P₂O (from O to B)."]}, "run_times": ["structure search with the learned potential PET-MAD and D3 (238 atoms): 750 s on 16 vCPUs (AMD EPYC).", "r²SCAN+rVV10 potentials and edges of a bulk crystal in our DFT code, 2 runs (7 to 12 atoms): 4 to 5 s each on 16 vCPUs (AMD EPYC).", "HSE06 band edges of a bulk crystal in our DFT code, 2 runs (7 to 12 atoms): 6 to 7 s each on 16 vCPUs (AMD EPYC, Intel Xeon).", "r²SCAN+rVV10 relaxation of a slab in our DFT code, 5 runs (70 to 238 atoms): 27 to 671 s each on 16 vCPUs (AMD EPYC, Intel Xeon).", "r²SCAN+rVV10 single point of a slab in our DFT code, 5 runs (70 to 238 atoms): 72 to 423 s each on 16 vCPUs (AMD EPYC, Intel Xeon)."]}